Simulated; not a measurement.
{"property": "energy of a planar fault", "host": "GaAs", "host_structure": "zinc-blende", "fault": "antiphase boundary on (1 1 0)", "condition": "2×10²⁰ free holes per cm³", "series": ["The antiphase boundary on (1 1 0) in zinc-blende GaAs, by free carriers"], "definition": "The energy is the excess over the perfect crystal, for each unit of the fault's area. The two elements change places across the boundary, so that as built like atoms bond, as many of each. As it relaxed, its two sides moved 0.3 Å sideways from the ideal structure's. The carriers have a uniform background of opposite charge in place of dopants, in the neutral crystal's lattice. The smearing weakens their binding, and a deep level can draw only on the carriers of this short cell.", "method": "r²SCAN, with plane waves and PAW, in a periodic cell of 60 atoms with no vacuum, and two boundaries in its 60 Å. Its structure was searched for in the unstrained neutral crystal. The learned potential PET-MAD relaxed 4 shaken starts, and 4 in cells doubled in the plane. r²SCAN relaxed the ideal structure, the potential's lowest and a shake of the best, with the atoms and the cell's third vector free. No atom was added or removed. The best was then shaken and relaxed again with the free carriers, so a quite different form that this favours would be missed. The plane waves faded out smoothly about a cutoff of 390 eV, with Gaussian smearing of 0.1 eV, and energies are taken to zero width. It was relaxed on 13×9×1 k-points, and its energy is on 25×18×2. The DFT code's search for lower electronic states ran on each final structure, and included magnetic ones. HSE06, PBEsol and LDA repeated it as single points on r²SCAN's structures, at 300, 300 and 300 eV. The structures were scaled by 0.999 for PBEsol and 0.989 for LDA, which brings the pure host to that functional's own volume. HSE06 took the coarser mesh, and its energies add r²SCAN's change from that to the finer one. There is no spin–orbit coupling, and no vibration or temperature. Neighbours are listed out to 2.99 Å, or to 1.22 times the nearest one's distance if that is more.", "known_errors": "Boundaries of this sort haven't been checked against measurements. Cells half as long again moved 14 faults' energies by 1.2 mJ/m² (0.5%) on average, and at most by 9 (2.5%). A search with about three times the starts changed none of 19 boundaries drawn at random. The effect of strain or of carriers hasn't been checked against measurements.", "fault_energy_mJ_per_m2": {"r2SCAN": 466, "HSE06": 473, "PBEsol": 402, "LDA": 413}, "agreement": "The methods agree on the sign. They span 71, or 16% of their mean size.", "at_the_fault_r2SCAN": {"energy_for_each_cell_of_the_plane_meV": 660.6, "area_of_that_cell_ang2": 22.72, "on_the_coarser_mesh_mJ_per_m2": 466, "expansion_along_the_normal_ang": 0.033, "nearest_inequivalent_atoms": [{"element": "Ga", "height_ang": -5.05, "neighbours_ang": "2 As at 2.449, 2 As at 2.453", "bader_charge_e": 0.77}, {"element": "As", "height_ang": -5.01, "neighbours_ang": "2 Ga at 2.453, 1 Ga at 2.459, 1 Ga at 2.465", "bader_charge_e": -0.76}, {"element": "As", "height_ang": -3.04, "neighbours_ang": "4 Ga at 2.451", "bader_charge_e": -0.76}, {"element": "Ga", "height_ang": -3.02, "neighbours_ang": "2 As at 2.450, 1 As at 2.459, 1 As at 2.489", "bader_charge_e": 0.76}, {"element": "As", "height_ang": -1.05, "neighbours_ang": "1 As at 2.447, 2 Ga at 2.475, 1 Ga at 2.489", "bader_charge_e": -0.52}, {"element": "Ga", "height_ang": -0.95, "neighbours_ang": "1 Ga at 2.424, 1 As at 2.454, 2 As at 2.475", "bader_charge_e": 0.54}]}, "perfect_crystal_r2SCAN": {"space_group": "F-43m (216)", "unstrained_cell_to_which_the_indices_refer": {"a_ang": 5.668, "b_ang": 5.668, "c_ang": 5.668, "alpha": 90.0, "beta": 90.0, "gamma": 90.0}, "bulk_modulus_at_fixed_shape_and_sites_GPa": 72, "unstrained_gap_eV": 0.96, "atoms": [{"element": "Ga", "neighbours_ang": "4 As at 2.454", "bader_charge_e": 0.77}, {"element": "As", "neighbours_ang": "4 Ga at 2.454", "bader_charge_e": -0.76}]}, "structure_r2SCAN": {"space_group": "Pmma (51)", "cell_ang": [[4.008, 0.0, 0.0], [0.0, 5.668, 0.0], [0.0, 0.0, 60.186]], "atoms_ang": ["Ga 2.004 2.978 0.969", "As 0.000 4.394 0.973", "Ga 0.000 0.144 2.976", "As 2.004 1.559 2.972", "Ga 2.004 2.978 4.970", "As 0.000 4.394 4.984", "Ga 0.000 0.146 6.987", "As 2.004 1.560 6.974", "Ga 2.004 2.981 8.967", "As 0.000 4.395 9.003", "Ga 0.000 0.172 10.992", "As 2.004 1.582 10.978", "Ga 2.004 2.877 13.062", "As 0.000 4.327 12.969", "As 0.000 -0.071 15.061", "Ga 2.004 1.379 14.968", "As 2.004 2.675 17.052", "Ga 0.000 4.084 17.037", "As 0.000 -0.139 19.027", "Ga 2.004 1.275 19.063", "As 2.004 2.696 21.055", "Ga 0.000 4.111 21.043", "As 0.000 -0.137 23.045", "Ga 2.004 1.278 23.059", "As 2.004 2.697 25.057", "Ga 0.000 4.113 25.053", "As 0.000 -0.137 27.056", "Ga 2.004 1.279 27.060", "As 2.004 2.697 29.061", "Ga 0.000 4.113 29.061", "As 0.000 -0.137 31.066", "Ga 2.004 1.279 31.062", "As 2.004 2.697 33.065", "Ga 0.000 4.113 33.069", "As 0.000 -0.137 35.077", "Ga 2.004 1.278 35.063", "As 2.004 2.696 37.067", "Ga 0.000 4.111 37.080", "As 0.000 -0.139 39.095", "Ga 2.004 1.275 39.060", "As 2.004 2.675 41.070", "Ga 0.000 4.084 41.085", "As 0.000 -0.071 43.061", "Ga 2.004 1.379 43.154", "Ga 2.004 2.877 45.061", "As 0.000 4.327 45.154", "Ga 0.000 0.172 47.130", "As 2.004 1.582 47.145", "Ga 2.004 2.981 49.155", "As 0.000 4.395 49.120", "Ga 0.000 0.146 51.135", "As 2.004 1.560 51.148", "Ga 2.004 2.978 53.152", "As 0.000 4.394 53.138", "Ga 0.000 0.144 55.146", "As 2.004 1.559 55.150", "Ga 2.004 2.978 57.153", "As 0.000 4.394 57.149", "Ga 0.000 0.144 59.154", "As 2.004 1.559 59.154"]}, "notes_on_the_results": {"doubts": ["In HSE06 the DFT code warned of excitonic_instability. That is a numerical caution on a cell with little or no gap, and not a finding."]}, "run_times": ["r²SCAN relaxation of the perfect crystal, in the DFT code (2 atoms): 9 s on 8 vCPUs (AMD EPYC).", "a search of a boundary's structures on the learned potential PET-MAD (60 atoms): 38 s on 16 vCPUs (AMD EPYC).", "r²SCAN relaxation of a fault, with single points of it and of the perfect crystal, in the DFT code (60 atoms): 899 s on 16 vCPUs (AMD EPYC).", "r²SCAN relaxation of a fault under its strain or carriers, with single points of it and of the perfect crystal, in the DFT code, in which at least one calculation stopped for want of memory (60 atoms): 2,513 s on 16 vCPUs (Intel Xeon).", "HSE06 single points on r²SCAN's structures, in the DFT code (60 atoms): 1,209 s on 32 vCPUs (Intel Xeon).", "PBEsol search for the perfect crystal's volume, in the DFT code (2 atoms): 3 s on 8 vCPUs (AMD EPYC).", "PBEsol single points on r²SCAN's structures, in the DFT code (60 atoms): 392 s on 32 vCPUs (Intel Xeon).", "LDA search for the perfect crystal's volume, in the DFT code (2 atoms): 4 s on 8 vCPUs (AMD EPYC).", "LDA single points on r²SCAN's structures, in the DFT code (60 atoms): 208 s on 32 vCPUs (AMD EPYC)."]}